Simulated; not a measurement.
{"material": "P6₃/mmc PtSb(10-10) on Fm-3m GeTe(100)", "family": "metals on semiconductors and insulators", "design": {"substrate": "GeTe Fm-3m", "film": "PtSb", "fit": 1}, "method": "One abrupt interface between two stoichiometric slabs in vacuum, at 0 K, with the film strained to the substrate. Indices are on the axes of each space group's standard setting. Each crystal was relaxed beforehand in r²SCAN+rVV10 in VASP. The learned potential PET-MAD ranked its faces and endings, and with D3 chose the arrangement, and but for magnetic metals and some other magnets set the film's thinning and inner displacements and each slab's far face, which DFT holds as they are. r²SCAN+rVV10 in our DFT code (PAW, 480 eV, dipole correction) relaxed up to 6 Å on each side of the interface, and the same atoms of each slab alone, for up to three pairs of endings. The values are those of the pair with the highest work of separation less the cost of its two cuts, which is the potential's less what the bare slabs gain in DFT. Band edges are those of the unstrained bulk crystals in HSE06, plus any spin–orbit shift from r²SCAN in VASP, lined up by the atoms' potentials in each slab's middle, and followed to the interface along any field there.", "check_against_measurements": {"summary": "The barriers were compared with published measurements on 249 pairs, whatever face was measured and with a pair's two barriers related by its measured gap, and were 0.45 eV off for electrons and 0.53 for holes (root mean square), with the largest misses on wide gaps. Their differences between two substrates under one metal beat predicting none, though for electrons only narrowly without the gaps of over 5 eV, but those between two metals on one substrate didn't: they were 0.44 eV off against 0.38, though 70% of those measured at 0.2 eV or more had the right sign. The works were compared with those of 62 pairs, mostly from liquid drops on ceramics or glass and then raised by 28% (the median by which the solid metals' calculated surface energies exceed their liquids' measured surface tensions), and were 0.76 J/m² too high on average, most of all on nitrides, SiC and diamond, and their differences were worse than predicting none (1.04 against 0.54 J/m²). The dipole is unchecked. Where two metals' barriers were calculated to differ by 0.65 eV or more, the measured difference was typically a third of that, so a ranking of metals is the calculation's, and may not hold in real contacts. The 25 electron barriers that were calculated at 0.6 eV or less, with 1.5 eV or more for holes, were 0.5 eV too low on average. About a fifth of the library was added after this comparison: most of its magnets, ordered alloys and semimetals, every crystal of over 24 atoms, and those with Pr, Nd or a noble gas. Eleven electron barriers with those metals, seven of them Cr's, were then 0.77 eV off, or 0.43 without Cr on BN, which was 2.2 eV too low. Three more were stopped unfinished.", "properties": {"electron barrier": {"bar": "missed, with an error in a change of substrate of 0.63 eV, against a bar of 0.40 and 1.31 for predicting no change", "least_change_taken_as_resolved": "0.65 eV"}, "hole barrier": {"bar": "missed, with an error in a change of substrate of 0.80 eV, against a bar of 0.40 and 1.71 for predicting no change", "least_change_taken_as_resolved": "0.8 eV"}}, "failed": {"a barrier's change between two metals on one substrate": "an error of 0.44 eV, against a bar of 0.40 and 0.38 for predicting no change", "work of separation": "an error in a change of 1.04 J/m², against a bar of 0.45 and 0.54 for predicting no change"}}, "known_limit": "Against measurements of liquid metals on crystals with a gap, this method's works of separation did worse than predicting no change. They are those of ideal, clean faces, and can be many times the measured ones, above all on diamond, SiC and nitrides. Our DFT code often warns that a k-mesh, which is shifted off Γ, lacks the crystal's symmetry. For 107 bulk crystals with that warning, the HSE06 gaps were within 0.1 eV of VASP's. Its effect on the slabs is untested.", "warnings": ["Spin–orbit coupling may close or invert GeTe's gap, which these edges don't allow for, so they may be out by a few tenths of an eV.", "Nothing tests how far the two crystals would react in time, or whether this interface could be grown. Other faces, endings or oxygen contents can give very different values."], "caution": "Some of these results are doubtful; see the notes after them.", "substrate": {"formula": "GeTe", "space_group": "Fm-3m", "lattice_lengths_A": [5.945, 5.945, 5.945], "face": "(100)", "cells_in_the_ending": 1, "outer_planes_before_relaxing": "GeTe, GeTe at 3.0 Å", "on_the_relaxed_bare_face": "each element's outermost atom lies at a depth of 0.0 Å for Te and 0.2 Å for Ge", "hse06_gap_eV": 0.28, "r2scan_rvv10_gap_without_spin_orbit_coupling_eV": 0.12, "spin_orbit_coupling_included": true, "bare_ionisation_energy_eV": 4.29, "bare_electron_affinity_eV": 4.01}, "film": {"formula": "PtSb", "space_group": "P6_3/mmc", "lattice_lengths_A": [4.16, 4.16, 5.52], "face": "(10-10)", "cells_in_the_ending": 1, "outer_planes_before_relaxing": "Sb, Pt₂ at 1.2 Å, Sb at 2.4 Å", "on_the_relaxed_bare_face": "each element's outermost atom lies at a depth of 0.0 Å for Sb and 1.2 Å for Pt", "note": "The lattice lengths are the unstrained crystal's, and the bare levels the strained film's.", "bare_work_function_eV": 4.68}, "fit": "3 cells of PtSb(10-10) on 4 of GeTe(100), with [1-210] along [011], in 70.7 Å² and 112 atoms; the film is strained by +1.5% and +1.1% in the plane and −1.3% along its normal", "values": {"electron_barrier_eV": 0.59, "hole_barrier_eV": -0.31, "work_of_separation_J_per_m2": 0.55, "shortest_distance_across_A": 2.84, "interface_dipole_eV": 0.07}, "standard_errors": {"electron_barrier_eV": 0.31, "hole_barrier_eV": 0.31, "interface_dipole_eV": 0.31}, "definitions": {"electron_barrier_eV": "The substrate's conduction edge less the Fermi level.", "hole_barrier_eV": "The Fermi level less the substrate's valence edge.", "work_of_separation_J_per_m2": "The energy to part the interface into two relaxed slabs, with the film still strained.", "shortest_distance_across_A": "The shortest distance between an atom of the substrate and one of the film.", "interface_dipole_eV": "How far joining raises the film's levels against the substrate's, from where a common vacuum level puts them.", "standard_errors": "Rough allowances for tied endings, a field in a slab, charge in r²SCAN's bands or a semimetal's gap on the k-mesh. They aren't statistical, and leave out the method's own error."}, "search": ["the learned potential PET-MAD, with D3's dispersion, relaxed 32 placings, and has a work of separation of 0.68 J/m² for this one", "GeTe ends, before relaxing and in one cell of its face, in GeTe, GeTe at 3.0 Å", "PtSb ends, before relaxing and in one cell of its face, in Sb, Pt₂ at 1.2 Å, Sb at 2.4 Å"], "other_endings": [], "bonding": "shortest distance across 2.84 Å (Sb–Ge, the film's atom first); contacts within 1.17 times their covalent radii and 0.7 Å of both atoms' shortest: Sb–Ge 5.7 per nm² at 2.84–3.03 Å", "structure": {"cell_A": [[4.204, 0.0, 0.0], [0.0, 16.814, 0.0], [0.0, 0.0, 50.4]], "symbols": "Ge Te Ge Te Ge Te Ge Te Ge Te Ge Te Ge Te Ge Te Ge Te Ge Te Ge Te Ge Te Ge Te Ge Te Ge Te Ge Te Ge Te Ge Te Ge Te Ge Te Ge Te Ge Te Ge Te Ge Te Ge Te Ge Te Ge Te Ge Te Ge Te Ge Te Ge Te Ge Te Sb Pt Pt Sb Sb Pt Pt Sb Sb Pt Pt Sb Sb Pt Pt Sb Sb Pt Pt Sb Sb Pt Pt Sb Sb Pt Pt Sb Sb Pt Pt Sb Sb Pt Pt Sb Sb Pt Pt Sb Sb Pt Pt Sb Sb Pt Pt Sb", "substrate_atoms": 64, "positions_from_the_learned_potential_A": [[2.1, 2.27, 7.2], [0.0, 16.69, 7.03], [4.2, 0.09, 9.87], [2.1, 2.0, 9.98], [2.1, 2.1, 13.01], [0.0, 0.0, 13.01], [0.0, 0.0, 15.98], [2.1, 2.1, 15.98], [2.1, 2.1, 18.95], [0.0, 0.0, 18.95], [0.0, 0.0, 21.92], [2.1, 2.1, 21.92], [2.1, 2.29, 25.12], [0.0, 16.77, 24.92], [4.2, 0.29, 27.9], [2.1, 2.17, 27.97], [2.1, 6.47, 7.2], [0.0, 4.08, 7.03], [4.2, 4.3, 9.87], [2.1, 6.2, 9.98], [2.1, 6.31, 13.01], [0.0, 4.2, 13.01], [0.0, 4.2, 15.98], [2.1, 6.31, 15.98], [2.1, 6.31, 18.95], [0.0, 4.2, 18.95], [0.0, 4.2, 21.92], [2.1, 6.31, 21.92], [2.1, 6.53, 25.1], [0.0, 4.17, 24.87], [0.0, 4.61, 27.87], [2.11, 6.44, 27.95], [2.1, 10.68, 7.2], [0.0, 8.29, 7.03], [4.2, 8.5, 9.87], [2.1, 10.41, 9.98], [2.1, 10.51, 13.01], [0.0, 8.41, 13.01], [4.2, 8.41, 15.98], [2.1, 10.51, 15.98], [2.1, 10.51, 18.95], [4.2, 8.41, 18.95], [0.0, 8.41, 21.92], [2.1, 10.51, 21.92], [2.1, 10.74, 24.96], [0.0, 8.41, 24.87], [4.2, 9.09, 28.05], [2.1, 10.86, 27.73], [2.1, 14.88, 7.2], [0.0, 12.49, 7.03], [4.2, 12.7, 9.87], [2.1, 14.61, 9.98], [2.1, 14.71, 13.01], [0.0, 12.61, 13.01], [0.0, 12.61, 15.98], [2.1, 14.71, 15.98], [2.1, 14.71, 18.95], [0.0, 12.61, 18.95], [0.0, 12.61, 21.92], [2.1, 14.71, 21.92], [2.1, 14.84, 24.97], [4.2, 12.6, 24.79], [0.01, 13.47, 29.16], [2.1, 14.75, 27.78], [2.1, 1.69, 43.37], [4.2, 3.08, 42.19], [4.19, 0.3, 42.18], [2.1, 15.7, 41.19], [4.2, 1.69, 39.88], [2.09, 3.1, 38.75], [2.1, 0.29, 38.75], [4.2, 15.71, 37.6], [2.1, 1.7, 36.38], [4.2, 3.09, 35.21], [4.2, 0.3, 35.23], [2.1, 15.7, 34.09], [4.2, 1.72, 32.81], [2.1, 3.1, 31.74], [2.1, 0.31, 31.79], [4.2, 15.88, 30.6], [2.1, 12.9, 43.37], [4.2, 14.29, 42.19], [4.19, 11.51, 42.18], [2.1, 10.1, 41.19], [4.2, 12.9, 39.88], [2.09, 14.31, 38.75], [2.1, 11.5, 38.75], [4.2, 10.1, 37.6], [2.1, 12.9, 36.38], [4.2, 14.31, 35.2], [4.2, 11.51, 35.22], [2.1, 10.13, 34.13], [4.19, 12.91, 32.79], [2.09, 14.31, 31.75], [2.09, 11.5, 31.77], [4.2, 10.0, 30.71], [2.1, 7.3, 43.37], [4.2, 8.68, 42.19], [4.19, 5.91, 42.18], [2.1, 4.49, 41.19], [4.2, 7.3, 39.88], [2.09, 8.71, 38.75], [2.1, 5.89, 38.75], [4.2, 4.5, 37.6], [2.1, 7.3, 36.38], [4.2, 8.7, 35.24], [4.2, 5.9, 35.23], [2.1, 4.49, 34.1], [4.2, 7.27, 32.82], [2.09, 8.69, 31.86], [2.1, 5.9, 31.77], [4.2, 4.5, 30.68]], "relaxed_positions_A": [[2.1, 2.27, 7.2], [0.0, 16.69, 7.03], [4.2, 0.09, 9.87], [2.1, 2.0, 9.98], [2.1, 2.1, 13.01], [0.0, 0.0, 13.01], [0.0, 0.0, 15.98], [2.1, 2.1, 15.98], [2.1, 2.1, 18.95], [0.0, 0.0, 18.95], [0.0, 0.0, 21.92], [2.1, 2.1, 21.92], [2.1, 2.29, 25.09], [-0.0, 16.84, 24.93], [4.2, 0.34, 27.86], [2.1, 2.22, 27.93], [2.1, 6.47, 7.2], [0.0, 4.08, 7.03], [4.2, 4.3, 9.87], [2.1, 6.2, 9.98], [2.1, 6.31, 13.01], [0.0, 4.2, 13.01], [0.0, 4.2, 15.98], [2.1, 6.31, 15.98], [2.1, 6.31, 18.95], [0.0, 4.2, 18.95], [0.0, 4.2, 21.92], [2.1, 6.31, 21.92], [2.1, 6.53, 25.08], [-0.0, 4.24, 24.88], [-0.0, 4.62, 27.8], [2.1, 6.48, 27.91], [2.1, 10.68, 7.2], [0.0, 8.29, 7.03], [4.2, 8.5, 9.87], [2.1, 10.41, 9.98], [2.1, 10.51, 13.01], [0.0, 8.41, 13.01], [4.2, 8.41, 15.98], [2.1, 10.51, 15.98], [2.1, 10.51, 18.95], [4.2, 8.41, 18.95], [0.0, 8.41, 21.92], [2.1, 10.51, 21.92], [2.1, 10.74, 24.93], [-0.0, 8.46, 24.91], [4.2, 9.02, 27.93], [2.1, 10.83, 27.72], [2.1, 14.88, 7.2], [0.0, 12.49, 7.03], [4.2, 12.7, 9.87], [2.1, 14.61, 9.98], [2.1, 14.71, 13.01], [0.0, 12.61, 13.01], [0.0, 12.61, 15.98], [2.1, 14.71, 15.98], [2.1, 14.71, 18.95], [0.0, 12.61, 18.95], [0.0, 12.61, 21.92], [2.1, 14.71, 21.92], [2.1, 14.83, 24.92], [4.2, 12.65, 24.81], [0.01, 13.42, 29.03], [2.11, 14.77, 27.74], [2.1, 1.68, 43.36], [4.19, 3.06, 42.18], [4.19, 0.29, 42.17], [2.09, 15.69, 41.18], [4.2, 1.68, 39.87], [2.09, 3.09, 38.74], [2.1, 0.27, 38.74], [4.2, 15.69, 37.59], [2.1, 1.68, 36.37], [4.2, 3.08, 35.19], [4.2, 0.28, 35.2], [2.1, 15.69, 34.08], [4.2, 1.7, 32.78], [2.1, 3.08, 31.72], [2.1, 0.28, 31.75], [4.2, 15.81, 30.58], [2.1, 12.89, 43.36], [4.19, 14.27, 42.18], [4.19, 11.5, 42.17], [2.09, 10.08, 41.18], [4.2, 12.89, 39.87], [2.09, 14.3, 38.74], [2.1, 11.48, 38.74], [4.2, 10.09, 37.59], [2.1, 12.89, 36.37], [4.2, 14.28, 35.2], [4.2, 11.5, 35.2], [2.1, 10.1, 34.1], [4.2, 12.89, 32.77], [2.09, 14.29, 31.77], [2.1, 11.47, 31.76], [4.2, 10.01, 30.65], [2.1, 7.28, 43.36], [4.19, 8.67, 42.18], [4.19, 5.89, 42.17], [2.09, 4.48, 41.18], [4.2, 7.28, 39.87], [2.09, 8.69, 38.74], [2.1, 5.88, 38.74], [4.2, 4.48, 37.59], [2.1, 7.29, 36.37], [4.2, 8.68, 35.2], [4.2, 5.89, 35.21], [2.1, 4.47, 34.09], [4.2, 7.26, 32.78], [2.1, 8.66, 31.8], [2.1, 5.86, 31.76], [4.2, 4.48, 30.64]], "largest_force_eV_per_A": 0.034}, "notes_on_the_results": {"warnings": ["The Fermi level has reached r²SCAN's own valence band, whose carriers hold it back, so the barriers are less sure. The edges are read just behind the relaxed atoms.", "A negative barrier's size isn't reliable, since the edges were corrected after the charge had settled, and the k-mesh misses the band's extremum. It means that there is little or no barrier, and that the other is about the gap.", "The joined cell has rearranged, moving an atom of Ge in GeTe by 1.4 Å, and another search could end elsewhere."]}, "run_times": ["structure search with the learned potential PET-MAD and D3 (112 atoms): 222 s on 16 vCPUs (AMD EPYC).", "r²SCAN+rVV10 potentials and edges of a bulk crystal in our DFT code (2 atoms): 3 s on 16 vCPUs (AMD EPYC).", "HSE06 band edges of a bulk crystal in our DFT code (2 atoms): 5 s on 16 vCPUs (AMD EPYC).", "r²SCAN+rVV10 relaxation of a slab in our DFT code, 3 runs (48 to 112 atoms): 149 to 675 s each on 16 vCPUs (Intel Xeon).", "r²SCAN+rVV10 single point of a slab in our DFT code, 3 runs (48 to 112 atoms): 38 to 634 s each on 16 vCPUs (Intel Xeon)."]}